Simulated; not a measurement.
{"material": "Pm-3n Nb₃Sn(110) on I-42d CuInTe₂(110)", "family": "metals on semiconductors and insulators", "design": {"substrate": "CuInTe2", "film": "Nb3Sn", "fit": 1}, "method": "One abrupt interface between two stoichiometric slabs in vacuum, at 0 K, with the film strained to the substrate. Indices are on the axes of each space group's standard setting. Each crystal was relaxed beforehand in r²SCAN+rVV10 in VASP. The learned potential PET-MAD ranked its faces and endings, and with D3 chose the arrangement, and but for magnetic metals and some other magnets set the film's thinning and inner displacements and each slab's far face, which DFT holds as they are. r²SCAN+rVV10 in our DFT code (PAW, 480 eV, dipole correction) relaxed up to 6 Å on each side of the interface, and the same atoms of each slab alone, for up to three pairs of endings. The values are those of the pair with the highest work of separation less the cost of its two cuts, which is the potential's less what the bare slabs gain in DFT. Band edges are those of the unstrained bulk crystals in HSE06, plus any spin–orbit shift from r²SCAN in VASP, lined up by the atoms' potentials in each slab's middle, and followed to the interface along any field there.", "check_against_measurements": {"summary": "The barriers were compared with published measurements on 249 pairs, whatever face was measured and with a pair's two barriers related by its measured gap, and were 0.45 eV off for electrons and 0.53 for holes (root mean square), with the largest misses on wide gaps. Their differences between two substrates under one metal beat predicting none, though for electrons only narrowly without the gaps of over 5 eV, but those between two metals on one substrate didn't: they were 0.44 eV off against 0.38, though 70% of those measured at 0.2 eV or more had the right sign. The works were compared with those of 62 pairs, mostly from liquid drops on ceramics or glass and then raised by 28% (the median by which the solid metals' calculated surface energies exceed their liquids' measured surface tensions), and were 0.76 J/m² too high on average, most of all on nitrides, SiC and diamond, and their differences were worse than predicting none (1.04 against 0.54 J/m²). The dipole is unchecked. Where two metals' barriers were calculated to differ by 0.65 eV or more, the measured difference was typically a third of that, so a ranking of metals is the calculation's, and may not hold in real contacts. The 25 electron barriers that were calculated at 0.6 eV or less, with 1.5 eV or more for holes, were 0.5 eV too low on average. About a fifth of the library was added after this comparison: most of its magnets, ordered alloys and semimetals, every crystal of over 24 atoms, and those with Pr, Nd or a noble gas. Eleven electron barriers with those metals, seven of them Cr's, were then 0.77 eV off, or 0.43 without Cr on BN, which was 2.2 eV too low. Three more were stopped unfinished.", "properties": {"electron barrier": {"bar": "missed, with an error in a change of substrate of 0.63 eV, against a bar of 0.40 and 1.31 for predicting no change", "least_change_taken_as_resolved": "0.65 eV"}, "hole barrier": {"bar": "missed, with an error in a change of substrate of 0.80 eV, against a bar of 0.40 and 1.71 for predicting no change", "least_change_taken_as_resolved": "0.8 eV"}}, "failed": {"a barrier's change between two metals on one substrate": "an error of 0.44 eV, against a bar of 0.40 and 0.38 for predicting no change", "work of separation": "an error in a change of 1.04 J/m², against a bar of 0.45 and 0.54 for predicting no change"}}, "known_limit": "Against measurements of liquid metals on crystals with a gap, this method's works of separation did worse than predicting no change. They are those of ideal, clean faces, and can be many times the measured ones, above all on diamond, SiC and nitrides. Our DFT code often warns that a k-mesh, which is shifted off Γ, lacks the crystal's symmetry. For 107 bulk crystals with that warning, the HSE06 gaps were within 0.1 eV of VASP's. Its effect on the slabs is untested.", "warnings": ["Nothing tests how far the two crystals would react in time, or whether this interface could be grown. Other faces, endings or oxygen contents can give very different values."], "caution": "Some of these results are doubtful; see the notes after them.", "substrate": {"formula": "CuInTe2", "space_group": "I-42d", "lattice_lengths_A": [6.209, 6.209, 12.407], "face": "(110)", "cells_in_the_ending": 1, "outer_planes_before_relaxing": "CuInTe, Te at 0.3 Å, CuInTe at 2.3 Å, Te at 2.5 Å", "on_the_relaxed_bare_face": "each element's outermost atom lies at a depth of 0.0 Å for Te, 0.8 Å for In and 0.9 Å for Cu", "hse06_gap_eV": 0.83, "r2scan_rvv10_gap_without_spin_orbit_coupling_eV": 0.46, "spin_orbit_coupling_included": true, "bare_ionisation_energy_eV": 4.99, "bare_electron_affinity_eV": 4.16}, "film": {"formula": "Nb3Sn", "space_group": "Pm-3n", "lattice_lengths_A": [5.291, 5.291, 5.291], "face": "(110)", "cells_in_the_ending": 1, "outer_planes_before_relaxing": "Nb₂, Nb₂ at 0.9 Å, Nb₂ at 1.9 Å, Sn₂ at 2.8 Å", "on_the_relaxed_bare_face": "each element's outermost atom lies at a depth of 0.0 Å for Nb and 2.8 Å for Sn", "note": "The lattice lengths are the unstrained crystal's, and the bare levels the strained film's.", "bare_work_function_eV": 3.73}, "fit": "3 cells of Nb₃Sn(110) on 2 of CuInTe₂(110), with [1-11] along [1-10], in 108.9 Å² and 184 atoms; the film is strained by −4.2% and −4.3% in the plane and +4.5% along its normal", "values": {"electron_barrier_eV": 0.54, "hole_barrier_eV": 0.29, "work_of_separation_J_per_m2": 2.6, "shortest_distance_across_A": 2.6, "interface_dipole_eV": -0.97}, "standard_errors": {}, "definitions": {"electron_barrier_eV": "The substrate's conduction edge less the Fermi level.", "hole_barrier_eV": "The Fermi level less the substrate's valence edge.", "work_of_separation_J_per_m2": "The energy to part the interface into two relaxed slabs, with the film still strained.", "shortest_distance_across_A": "The shortest distance between an atom of the substrate and one of the film.", "interface_dipole_eV": "How far joining raises the film's levels against the substrate's, from where a common vacuum level puts them."}, "search": ["the learned potential PET-MAD, with D3's dispersion, relaxed 64 placings of 3 pairs of endings, and has a work of separation of 2.74 J/m² for this one", "CuInTe₂ ends, before relaxing and in one cell of its face, in CuInTe, Te at 0.3 Å, CuInTe at 2.3 Å, Te at 2.5 Å", "Nb₃Sn ends, before relaxing and in one cell of its face, in Nb₂, Nb₂ at 0.9 Å, Nb₂ at 1.9 Å, Sn₂ at 2.8 Å"], "other_endings": ["in the same DFT with Nb₃Sn ending in Sn, Nb₂ at 0.9 Å, Nb₂ at 1.9 Å, Nb₂ at 2.8 Å (the cut goes through a plane of Sn₂, and leaves it partly filled, with Sn), which ranks 0.90 J/m² behind: electron barrier 0.61 eV, hole barrier 0.22 eV, dipole −0.25 eV and work of separation 1.74 J/m², with a bare work function of 4.53 eV for Nb₃Sn and Sn–Cu nearest across (its joined cell's furthest atom, of Te, moved 2.55 Å; less sure, for charge in r²SCAN's own bands and a rearranged joined cell)"], "bonding": "shortest distance across 2.60 Å (Nb–Cu, the film's atom first); contacts within 1.17 times their covalent radii and 0.7 Å of both atoms' shortest: Nb–Cu 11.0 per nm² at 2.60–2.95 Å, Nb–Te 18.4 per nm² at 2.77–3.25 Å, Nb–In 9.2 per nm² at 2.78–3.15 Å", "structure": {"cell_A": [[5.073, 7.167, 0.0], [-10.127, 7.167, 0.0], [0.0, 0.0, 51.2]], "symbols": "Te Cu In Te Te Cu In Te Te Cu In Te Te Cu In Te Te Cu In Te Te Cu In Te Te Cu In Te Te Cu In Te Te Cu In Te Te Cu In Te Te Cu In Te Te Cu In Te Te Cu In Te Te Cu In Te Te Cu In Te Te Cu In Te Te Cu In Te Te Cu In Te Te Cu In Te Te Cu In Te Te Cu In Te Te Cu In Te Sn Sn Nb Nb Nb Nb Nb Nb Sn Sn Nb Nb Nb Nb Nb Nb Sn Sn Nb Nb Nb Nb Nb Nb Sn Sn Nb Nb Nb Nb Nb Nb Sn Sn Nb Nb Nb Nb Nb Nb Sn Sn Nb Nb Nb Nb Nb Nb Sn Sn Nb Nb Nb Nb Nb Nb Sn Sn Nb Nb Nb Nb Nb Nb Sn Sn Nb Nb Nb Nb Nb Nb Sn Sn Nb Nb Nb Nb Nb Nb Sn Sn Nb Nb Nb Nb Nb Nb Sn Sn Nb Nb Nb Nb Nb Nb", "substrate_atoms": 88, "positions_from_the_learned_potential_A": [[-0.02, 2.8, 6.71], [2.16, 3.86, 7.52], [-3.05, 7.35, 7.54], [2.29, 6.18, 6.6], [-6.37, 9.68, 8.93], [-6.12, 7.07, 8.87], [-3.8, 10.81, 9.06], [-1.06, 6.42, 9.23], [2.63, 6.36, 11.08], [-2.52, 7.16, 11.22], [-7.59, 10.72, 11.24], [-0.08, 2.56, 11.38], [-1.35, 6.15, 13.28], [-3.79, 10.75, 13.43], [-6.33, 7.17, 13.43], [-6.24, 9.98, 13.58], [0.09, 2.81, 15.47], [2.54, 3.58, 15.62], [-2.53, 7.17, 15.62], [2.45, 6.15, 15.77], [-6.41, 9.73, 17.67], [-6.33, 7.17, 17.82], [-3.79, 10.75, 17.82], [-1.17, 6.39, 17.97], [2.63, 6.39, 19.86], [-2.53, 7.17, 20.01], [2.54, 3.58, 20.01], [-0.08, 2.56, 20.16], [-1.35, 6.15, 22.06], [-3.79, 10.75, 22.21], [-6.33, 7.17, 22.21], [-6.24, 9.98, 22.36], [-0.07, 2.66, 24.46], [2.28, 3.58, 24.22], [-2.46, 7.1, 24.54], [2.34, 6.12, 24.55], [-6.21, 9.96, 26.12], [-6.06, 7.47, 26.61], [-3.96, 11.6, 25.5], [-1.17, 6.6, 27.2], [2.92, 7.0, 28.37], [-0.02, 0.56, 29.41], [-4.98, 9.79, 28.64], [2.11, 3.78, 29.21], [-2.54, 9.96, 6.71], [-5.44, 3.86, 7.52], [4.55, 7.35, 7.54], [-5.31, 6.18, 6.6], [1.23, 9.68, 8.93], [1.48, 7.07, 8.87], [-1.27, 3.65, 9.06], [-8.66, 6.42, 9.23], [-4.97, 6.36, 11.08], [-5.05, 14.33, 11.22], [0.01, 10.72, 11.24], [-2.61, 9.73, 11.38], [-3.88, 13.32, 13.28], [-1.26, 3.58, 13.43], [1.27, 7.17, 13.43], [-3.71, 2.81, 13.58], [-2.44, 9.98, 15.47], [0.01, 10.75, 15.62], [5.07, 7.17, 15.62], [-5.15, 6.15, 15.77], [1.19, 9.73, 17.67], [1.27, 7.17, 17.82], [-1.26, 3.58, 17.82], [-8.77, 6.39, 17.97], [-4.97, 6.39, 19.86], [5.07, 7.17, 20.01], [0.01, 10.75, 20.01], [-2.61, 9.73, 20.16], [-3.88, 13.32, 22.06], [-1.26, 3.58, 22.21], [1.27, 7.17, 22.21], [-3.71, 2.81, 22.36], [-2.27, 9.86, 24.03], [-5.05, 3.66, 24.35], [-5.01, 14.14, 24.6], [-5.15, 6.18, 24.59], [-3.76, 2.78, 26.36], [1.15, 7.39, 26.48], [-1.02, 3.11, 27.25], [-8.39, 7.0, 27.68], [-4.59, 6.55, 28.63], [-2.02, 5.15, 29.27], [0.63, 9.14, 28.98], [-2.35, 10.51, 27.9], [-3.62, 9.97, 44.6], [-6.19, 6.37, 44.6], [-3.54, 7.31, 43.61], [-4.58, 4.25, 43.61], [-2.37, 11.75, 42.61], [-8.28, 6.97, 42.61], [-5.29, 6.69, 41.76], [-2.83, 4.87, 41.75], [-5.33, 3.99, 40.69], [-4.48, 12.35, 40.69], [-6.99, 6.09, 39.71], [-2.82, 10.25, 39.71], [-4.06, 5.78, 38.77], [-4.91, 8.17, 38.77], [-3.65, 12.64, 37.85], [-1.08, 10.86, 37.84], [-3.64, 9.96, 36.82], [-6.17, 6.37, 36.82], [-3.62, 7.28, 35.79], [-4.5, 4.28, 35.79], [-2.38, 11.75, 34.87], [-8.3, 6.96, 34.88], [-5.32, 6.67, 33.96], [-2.76, 4.92, 33.95], [-5.36, 3.97, 32.98], [-4.48, 12.35, 32.93], [-7.08, 6.08, 31.9], [-2.79, 10.24, 31.81], [-3.95, 5.76, 31.17], [-4.92, 8.15, 31.11], [-3.71, 12.45, 29.97], [-0.98, 11.3, 30.14], [-0.25, 0.41, 44.6], [2.25, 3.98, 44.6], [-5.22, 12.09, 43.61], [-6.27, 9.03, 43.61], [1.0, 2.2, 42.61], [0.16, 4.58, 42.61], [-6.98, 11.47, 41.76], [-4.52, 9.65, 41.75], [-7.02, 8.77, 40.69], [-1.11, 2.79, 40.69], [1.46, 3.7, 39.71], [-9.58, 7.86, 39.71], [-5.75, 10.56, 38.77], [3.54, 5.78, 38.77], [-0.28, 3.08, 37.85], [-7.84, 8.47, 37.84], [-0.27, 0.4, 36.82], [2.27, 3.98, 36.82], [-5.3, 12.06, 35.79], [-6.19, 9.05, 35.79], [0.99, 2.2, 34.89], [0.18, 4.62, 34.86], [-7.04, 11.47, 33.94], [-4.44, 9.67, 33.91], [-7.03, 8.75, 33.01], [-1.1, 2.81, 33.0], [1.39, 3.68, 31.95], [-9.53, 7.89, 31.92], [-5.81, 10.54, 31.19], [3.57, 5.77, 30.91], [-0.51, 3.12, 30.11], [-7.64, 8.28, 30.1], [-1.93, 5.19, 44.6], [0.56, 8.76, 44.6], [-1.85, 2.53, 43.61], [2.17, 6.64, 43.61], [-0.69, 6.98, 42.61], [-1.52, 9.36, 42.61], [1.47, 9.08, 41.76], [3.92, 7.26, 41.75], [1.42, 6.38, 40.69], [-2.79, 7.57, 40.69], [-0.23, 8.48, 39.71], [-1.14, 5.47, 39.71], [2.69, 8.17, 38.77], [-3.22, 3.39, 38.77], [-1.97, 7.86, 37.85], [0.61, 6.08, 37.84], [-1.95, 5.18, 36.82], [0.58, 8.76, 36.82], [-1.93, 2.5, 35.79], [2.25, 6.66, 35.79], [-0.66, 6.98, 34.85], [-1.53, 9.35, 34.88], [1.39, 9.03, 33.91], [3.97, 7.27, 33.92], [1.43, 6.4, 32.84], [-2.73, 7.6, 32.93], [-0.28, 8.48, 31.64], [-1.08, 5.5, 31.79], [2.76, 8.22, 31.01], [-3.22, 3.4, 31.2], [-2.14, 7.92, 29.7], [0.58, 6.17, 29.84]], "relaxed_positions_A": [[-0.02, 2.8, 6.71], [2.16, 3.86, 7.52], [-3.05, 7.35, 7.54], [2.29, 6.18, 6.6], [-6.37, 9.68, 8.93], [-6.12, 7.07, 8.87], [-3.8, 10.81, 9.06], [-1.06, 6.42, 9.23], [2.63, 6.36, 11.08], [-2.52, 7.16, 11.22], [-7.59, 10.72, 11.24], [-0.08, 2.56, 11.38], [-1.35, 6.15, 13.28], [-3.79, 10.75, 13.43], [-6.33, 7.17, 13.43], [-6.24, 9.98, 13.58], [0.09, 2.81, 15.47], [2.54, 3.58, 15.62], [-2.53, 7.17, 15.62], [2.45, 6.15, 15.77], [-6.41, 9.73, 17.67], [-6.33, 7.17, 17.82], [-3.79, 10.75, 17.82], [-1.17, 6.39, 17.97], [2.63, 6.39, 19.86], [-2.53, 7.17, 20.01], [2.54, 3.58, 20.01], [-0.08, 2.56, 20.16], [-1.35, 6.15, 22.06], [-3.79, 10.75, 22.21], [-6.33, 7.17, 22.21], [-6.24, 9.98, 22.36], [-0.05, 2.67, 24.47], [2.3, 3.56, 24.24], [-2.5, 7.11, 24.54], [2.37, 6.09, 24.54], [-6.22, 9.97, 26.22], [-6.03, 7.47, 26.64], [-4.01, 11.61, 25.52], [-1.14, 6.6, 27.18], [2.85, 7.03, 28.44], [-0.09, 0.56, 29.45], [-4.91, 9.85, 28.73], [2.06, 3.81, 29.27], [-2.54, 9.96, 6.71], [-5.44, 3.86, 7.52], [4.55, 7.35, 7.54], [-5.31, 6.18, 6.6], [1.23, 9.68, 8.93], [1.48, 7.07, 8.87], [-1.27, 3.65, 9.06], [-8.66, 6.42, 9.23], [-4.97, 6.36, 11.08], [-5.05, 14.33, 11.22], [0.01, 10.72, 11.24], [-2.61, 9.73, 11.38], [-3.88, 13.32, 13.28], [-1.26, 3.58, 13.43], [1.27, 7.17, 13.43], [-3.71, 2.81, 13.58], [-2.44, 9.98, 15.47], [0.01, 10.75, 15.62], [5.07, 7.17, 15.62], [-5.15, 6.15, 15.77], [1.19, 9.73, 17.67], [1.27, 7.17, 17.82], [-1.26, 3.58, 17.82], [-8.77, 6.39, 17.97], [-4.97, 6.39, 19.86], [5.07, 7.17, 20.01], [0.01, 10.75, 20.01], [-2.61, 9.73, 20.16], [-3.88, 13.32, 22.06], [-1.26, 3.58, 22.21], [1.27, 7.17, 22.21], [-3.71, 2.81, 22.36], [-2.3, 9.88, 24.06], [-5.06, 3.64, 24.35], [-4.99, 14.16, 24.58], [-5.18, 6.15, 24.61], [-3.76, 2.76, 26.37], [1.16, 7.39, 26.38], [-1.02, 3.22, 27.25], [-8.37, 7.02, 27.77], [-4.54, 6.58, 28.68], [-2.07, 5.2, 29.28], [0.59, 9.16, 28.98], [-2.3, 10.55, 27.91], [-3.63, 9.98, 44.68], [-6.21, 6.38, 44.68], [-3.55, 7.33, 43.7], [-4.6, 4.27, 43.7], [-2.39, 11.77, 42.7], [-8.3, 6.99, 42.69], [-5.31, 6.71, 41.84], [-2.85, 4.89, 41.84], [-5.35, 4.01, 40.78], [-4.49, 12.37, 40.78], [-7.0, 6.11, 39.79], [-2.84, 10.26, 39.79], [-4.08, 5.8, 38.86], [-4.92, 8.18, 38.85], [-3.67, 12.66, 37.93], [-1.1, 10.88, 37.93], [-3.65, 9.98, 36.91], [-6.19, 6.39, 36.9], [-3.63, 7.3, 35.88], [-4.52, 4.29, 35.88], [-2.4, 11.76, 34.96], [-8.31, 6.98, 34.96], [-5.32, 6.71, 34.03], [-2.79, 4.92, 34.04], [-5.4, 3.99, 33.06], [-4.48, 12.4, 32.99], [-7.05, 6.1, 31.93], [-2.83, 10.26, 31.86], [-3.94, 5.74, 31.25], [-4.94, 8.15, 31.19], [-3.73, 12.48, 30.03], [-0.98, 11.33, 30.22], [-0.26, 0.43, 44.68], [2.23, 3.99, 44.68], [-5.24, 12.1, 43.7], [-6.28, 9.04, 43.7], [0.98, 2.21, 42.7], [0.15, 4.6, 42.69], [-6.99, 11.49, 41.84], [-4.53, 9.67, 41.84], [-7.03, 8.78, 40.78], [-1.12, 2.81, 40.78], [1.44, 3.72, 39.79], [-9.6, 7.87, 39.79], [-5.77, 10.57, 38.86], [3.52, 5.8, 38.85], [-0.3, 3.1, 37.93], [-7.85, 8.49, 37.93], [-0.28, 0.42, 36.91], [2.25, 4.0, 36.9], [-5.32, 12.08, 35.88], [-6.2, 9.07, 35.88], [0.99, 2.22, 34.97], [0.16, 4.63, 34.93], [-7.05, 11.5, 34.02], [-4.47, 9.7, 33.99], [-7.06, 8.78, 33.07], [-1.12, 2.82, 33.08], [1.37, 3.72, 32.02], [-9.56, 7.95, 31.96], [-5.81, 10.58, 31.26], [3.55, 5.77, 31.01], [-0.53, 3.16, 30.15], [-7.68, 8.34, 30.15], [-1.95, 5.21, 44.68], [0.55, 8.77, 44.68], [-1.87, 2.55, 43.7], [2.16, 6.65, 43.7], [-0.7, 6.99, 42.7], [-1.54, 9.38, 42.69], [1.45, 9.1, 41.84], [3.91, 7.28, 41.84], [1.41, 6.39, 40.78], [-2.81, 7.59, 40.78], [-0.24, 8.5, 39.79], [-1.15, 5.48, 39.79], [2.68, 8.19, 38.86], [-3.24, 3.41, 38.85], [-1.98, 7.88, 37.93], [0.59, 6.1, 37.93], [-1.97, 5.2, 36.91], [0.57, 8.78, 36.9], [-1.95, 2.52, 35.88], [2.24, 6.68, 35.88], [-0.68, 7.0, 34.93], [-1.55, 9.37, 34.95], [1.38, 9.07, 34.01], [3.96, 7.3, 34.03], [1.4, 6.43, 32.93], [-2.74, 7.62, 33.0], [-0.31, 8.51, 31.69], [-1.1, 5.48, 31.82], [2.71, 8.25, 31.09], [-3.26, 3.38, 31.28], [-2.17, 7.94, 29.76], [0.55, 6.21, 29.93]], "largest_force_eV_per_A": 0.055}, "notes_on_the_results": {"warnings": ["The joined cell has rearranged, moving an atom of In in CuInTe₂ by 2.8 Å, and another search could end elsewhere.", "The crystals have begun to react or mix, and the values include that. These atoms have lost at least half of their shortest bonds to their own crystal, and are bonded to the other: 2 Te of CuInTe₂ (from In to Nb)."]}, "run_times": ["structure search with the learned potential PET-MAD and D3 (184 atoms): 677 s on 16 vCPUs (AMD EPYC).", "r²SCAN+rVV10 potentials and edges of a bulk crystal in our DFT code (8 atoms): 7 s on 16 vCPUs (AMD EPYC).", "HSE06 band edges of a bulk crystal in our DFT code (8 atoms): 14 s on 16 vCPUs (AMD EPYC).", "r²SCAN+rVV10 relaxation of a slab in our DFT code, 5 runs (88 to 184 atoms): 95 to 2,465 s each on 16 vCPUs (AMD EPYC, Intel Xeon).", "r²SCAN+rVV10 single point of a slab in our DFT code, 2 runs (184 atoms): 460 to 844 s each on 60 vCPUs (AMD EPYC, Intel Xeon).", "r²SCAN+rVV10 single point of a slab in our DFT code, 3 runs (88 to 96 atoms): 170 to 232 s each on 16 vCPUs (AMD EPYC, Intel Xeon)."]}